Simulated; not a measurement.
{"material": "I4₁/amd YSi₂(103) on P6₃/mmc MoTe₂(0001)", "family": "metals on semiconductors and insulators", "design": {"substrate": "MoTe2", "film": "YSi2", "fit": 1}, "method": "One abrupt interface between two stoichiometric slabs in vacuum, at 0 K, with the film strained to the substrate. Indices are on the axes of each space group's standard setting. Each crystal was relaxed beforehand in r²SCAN+rVV10 in VASP. The learned potential PET-MAD ranked its faces and endings, and with D3 chose the arrangement, and but for magnetic metals and some other magnets set the film's thinning and inner displacements and each slab's far face, which DFT holds as they are. r²SCAN+rVV10 in our DFT code (PAW, 480 eV, dipole correction) relaxed up to 6 Å on each side of the interface, and the same atoms of each slab alone, for up to three pairs of endings. The values are those of the pair with the highest work of separation less the cost of its two cuts, which is the potential's less what the bare slabs gain in DFT. Band edges are those of the unstrained bulk crystals in HSE06, plus any spin–orbit shift from r²SCAN in VASP, lined up by the atoms' potentials in each slab's middle, and followed to the interface along any field there.", "check_against_measurements": {"summary": "The barriers were compared with published measurements on 249 pairs, whatever face was measured and with a pair's two barriers related by its measured gap, and were 0.45 eV off for electrons and 0.53 for holes (root mean square), with the largest misses on wide gaps. Their differences between two substrates under one metal beat predicting none, though for electrons only narrowly without the gaps of over 5 eV, but those between two metals on one substrate didn't: they were 0.44 eV off against 0.38, though 70% of those measured at 0.2 eV or more had the right sign. The works were compared with those of 62 pairs, mostly from liquid drops on ceramics or glass and then raised by 28% (the median by which the solid metals' calculated surface energies exceed their liquids' measured surface tensions), and were 0.76 J/m² too high on average, most of all on nitrides, SiC and diamond, and their differences were worse than predicting none (1.04 against 0.54 J/m²). The dipole is unchecked. Where two metals' barriers were calculated to differ by 0.65 eV or more, the measured difference was typically a third of that, so a ranking of metals is the calculation's, and may not hold in real contacts. The 25 electron barriers that were calculated at 0.6 eV or less, with 1.5 eV or more for holes, were 0.5 eV too low on average. About a fifth of the library was added after this comparison: most of its magnets, ordered alloys and semimetals, every crystal of over 24 atoms, and those with Pr, Nd or a noble gas. Eleven electron barriers with those metals, seven of them Cr's, were then 0.77 eV off, or 0.43 without Cr on BN, which was 2.2 eV too low. Three more were stopped unfinished.", "properties": {"electron barrier": {"bar": "missed, with an error in a change of substrate of 0.63 eV, against a bar of 0.40 and 1.31 for predicting no change", "least_change_taken_as_resolved": "0.65 eV"}, "hole barrier": {"bar": "missed, with an error in a change of substrate of 0.80 eV, against a bar of 0.40 and 1.71 for predicting no change", "least_change_taken_as_resolved": "0.8 eV"}}, "failed": {"a barrier's change between two metals on one substrate": "an error of 0.44 eV, against a bar of 0.40 and 0.38 for predicting no change", "work of separation": "an error in a change of 1.04 J/m², against a bar of 0.45 and 0.54 for predicting no change"}}, "known_limit": "Against measurements of liquid metals on crystals with a gap, this method's works of separation did worse than predicting no change. They are those of ideal, clean faces, and can be many times the measured ones, above all on diamond, SiC and nitrides.", "warnings": ["Nothing tests how far the two crystals would react in time, or whether this interface could be grown. Other faces, endings or oxygen contents can give very different values."], "substrate": {"formula": "MoTe2", "space_group": "P6_3/mmc", "lattice_lengths_A": [3.546, 3.546, 14.239], "face": "(0001)", "cells_in_the_ending": 1, "outer_planes_before_relaxing": "Te, Mo at 1.8 Å", "on_the_relaxed_bare_face": "each element's outermost atom lies at a depth of 0.0 Å for Te and 1.8 Å for Mo", "hse06_gap_eV": 1.21, "r2scan_rvv10_gap_without_spin_orbit_coupling_eV": 0.9, "spin_orbit_coupling_included": true, "bare_ionisation_energy_eV": 5.14, "bare_electron_affinity_eV": 3.93}, "film": {"formula": "YSi2", "space_group": "I4_1/amd", "lattice_lengths_A": [3.953, 3.953, 14.593], "face": "(103)", "cells_in_the_ending": 1, "outer_planes_before_relaxing": "Si, YSi at 0.8 Å, YSi at 1.6 Å, Si at 2.3 Å", "on_the_relaxed_bare_face": "each element's outermost atom lies at a depth of 0.0 Å for Si and 0.9 Å for Y", "note": "The lattice lengths are the unstrained crystal's, and the bare levels the strained film's.", "bare_work_function_eV": 4.29}, "fit": "4 cells of YSi₂(103) on 13 of MoTe₂(0001), with [31-1] along [5-4-10], in 141.5 Å² and 252 atoms; the film is strained by −1.8% and −3.0% in the plane and +3.1% along its normal", "values": {"electron_barrier_eV": 0.29, "hole_barrier_eV": 0.92, "work_of_separation_J_per_m2": 0.4, "shortest_distance_across_A": 3.01, "interface_dipole_eV": 0.07}, "standard_errors": {}, "definitions": {"electron_barrier_eV": "The substrate's conduction edge less the Fermi level.", "hole_barrier_eV": "The Fermi level less the substrate's valence edge.", "work_of_separation_J_per_m2": "The energy to part the interface into two relaxed slabs, with the film still strained.", "shortest_distance_across_A": "The shortest distance between an atom of the substrate and one of the film.", "interface_dipole_eV": "How far joining raises the film's levels against the substrate's, from where a common vacuum level puts them."}, "search": ["the learned potential PET-MAD, with D3's dispersion, relaxed 32 placings, and has a work of separation of 0.51 J/m² for this one", "MoTe₂ ends, before relaxing and in one cell of its face, in Te, Mo at 1.8 Å", "YSi₂ ends, before relaxing and in one cell of its face, in Si, YSi at 0.8 Å, YSi at 1.6 Å, Si at 2.3 Å"], "other_endings": [], "bonding": "shortest distance across 3.01 Å (Si–Te, the film's atom first); contacts within 1.17 times their covalent radii and 0.7 Å of both atoms' shortest: Y–Te 1.4 per nm² at 3.52–3.69 Å", "structure": {"cell_A": [[-1.773, 9.212, 0.0], [-14.183, -6.142, 0.0], [0.0, 0.0, 53.76]], "symbols": "Te Mo Te Te Mo Te Te Mo Te Te Mo Te Te Mo Te Te Mo Te Te Mo Te Te Mo Te Te Mo Te Te Mo Te Te Mo Te Te Mo Te Te Mo Te Te Mo Te Te Mo Te Te Mo Te Te Mo Te Te Mo Te Te Mo Te Te Mo Te Te Mo Te Te Mo Te Te Mo Te Te Mo Te Te Mo Te Te Mo Te Te Mo Te Te Mo Te Te Mo Te Te Mo Te Te Mo Te Te Mo Te Te Mo Te Te Mo Te Te Mo Te Te Mo Te Te Mo Te Te Mo Te Te Mo Te Te Mo Te Te Mo Te Te Mo Te Te Mo Te Te Mo Te Te Mo Te Te Mo Te Te Mo Te Te Mo Te Te Mo Te Te Mo Te Te Mo Te Te Mo Te Si Si Y Y Si Si Si Si Y Y Si Si Si Si Y Y Si Si Si Si Y Y Si Si Si Si Y Y Si Si Si Si Y Y Si Si Si Si Y Y Si Si Si Si Y Y Si Si Si Si Y Y Si Si Si Si Y Y Si Si Si Si Y Y Si Si Si Si Y Y Si Si Si Si Y Y Si Si Si Si Y Y Si Si Si Si Y Y Si Si Si Si Y Y Si Si", "substrate_atoms": 156, "positions_from_the_learned_potential_A": [[-10.64, -2.05, 7.31], [-12.42, -1.02, 9.1], [-10.64, -2.05, 10.9], [-12.41, -1.02, 14.38], [-10.64, -2.05, 16.17], [-12.41, -1.02, 17.97], [-10.64, -2.05, 21.49], [-12.41, -1.02, 23.29], [-10.64, -2.05, 25.09], [-12.4, -1.01, 28.61], [-10.64, -2.05, 30.41], [-12.44, -1.05, 32.17], [-12.42, 1.02, 7.31], [-14.19, 2.05, 9.1], [-12.42, 1.02, 10.9], [-14.18, 2.05, 14.38], [-12.41, 1.02, 16.17], [-14.18, 2.05, 17.97], [-12.41, 1.02, 21.49], [-14.18, 2.05, 23.29], [-12.41, 1.02, 25.09], [-14.16, 2.04, 28.6], [-12.41, 1.03, 30.43], [-14.21, 2.02, 32.22], [-7.1, -2.05, 7.31], [-8.87, -1.02, 9.1], [-7.1, -2.05, 10.9], [-8.86, -1.02, 14.38], [-7.09, -2.05, 16.17], [-8.86, -1.02, 17.97], [-7.09, -2.05, 21.49], [-8.86, -1.02, 23.29], [-7.09, -2.05, 25.09], [-8.88, -1.02, 28.61], [-7.1, -2.04, 30.4], [-8.86, -1.02, 32.22], [-8.87, 1.02, 7.31], [-10.64, 2.05, 9.1], [-8.87, 1.02, 10.9], [-10.64, 2.05, 14.38], [-8.86, 1.02, 16.17], [-10.64, 2.05, 17.97], [-8.86, 1.02, 21.49], [-10.64, 2.05, 23.29], [-8.86, 1.02, 25.09], [-10.65, 2.05, 28.62], [-8.89, 1.02, 30.41], [-10.63, 2.07, 32.23], [-10.64, 4.09, 7.31], [-10.64, -4.09, 9.1], [-10.64, 4.09, 10.9], [-10.64, -4.09, 14.38], [-10.64, 4.09, 16.17], [-10.64, -4.09, 17.97], [-10.64, 4.09, 21.49], [-10.64, -4.09, 23.29], [-10.64, 4.09, 25.09], [-10.65, -4.1, 28.62], [-10.65, 4.1, 30.41], [-10.67, -4.1, 32.2], [-5.32, 1.02, 7.31], [-7.1, 2.05, 9.1], [-5.32, 1.02, 10.9], [-7.09, 2.05, 14.38], [-5.32, 1.02, 16.17], [-7.09, 2.05, 17.97], [-5.32, 1.02, 21.49], [-7.09, 2.05, 23.29], [-5.32, 1.02, 25.09], [-7.13, 2.05, 28.58], [-5.31, 1.01, 30.32], [-7.05, 2.06, 32.09], [-7.1, 4.09, 7.31], [-8.87, 5.12, 9.1], [-7.1, 4.09, 10.9], [-8.86, 5.12, 14.38], [-7.09, 4.09, 16.17], [-8.86, 5.12, 17.97], [-7.09, 4.09, 21.49], [-8.86, 5.12, 23.29], [-7.09, 4.09, 25.09], [-8.9, 5.13, 28.59], [-7.11, 4.13, 30.36], [-8.86, 5.12, 32.21], [-1.78, 1.02, 7.31], [-3.55, 2.05, 9.1], [-1.78, 1.02, 10.9], [-3.55, 2.05, 14.38], [-1.77, 1.02, 16.17], [-3.55, 2.05, 17.97], [-1.77, 1.02, 21.49], [-3.55, 2.05, 23.29], [-1.77, 1.02, 25.09], [-3.55, 2.04, 28.52], [-1.76, 1.02, 30.33], [-3.55, 2.04, 32.08], [-3.55, 4.09, 7.31], [-5.33, 5.12, 9.1], [-3.55, 4.09, 10.9], [-5.32, 5.12, 14.38], [-3.55, 4.09, 16.17], [-5.32, 5.12, 17.97], [-3.55, 4.09, 21.49], [-5.32, 5.12, 23.29], [-3.55, 4.09, 25.09], [-5.35, 5.13, 28.54], [-3.59, 4.09, 30.32], [-5.33, 5.14, 32.16], [-5.32, 7.17, 7.31], [-5.33, -1.02, 9.1], [-5.32, 7.16, 10.9], [-5.32, -1.02, 14.38], [-5.32, 7.17, 16.17], [-5.32, -1.02, 17.97], [-5.32, 7.17, 21.49], [-5.32, -1.02, 23.29], [-5.32, 7.17, 25.09], [-5.35, -1.04, 28.55], [-5.33, 7.17, 30.35], [-5.3, -1.0, 32.16], [-12.42, -5.12, 7.31], [-14.19, -4.09, 9.1], [-12.42, -5.12, 10.9], [-14.18, -4.09, 14.38], [-12.41, -5.12, 16.17], [-14.18, -4.09, 17.97], [-12.41, -5.12, 21.49], [-14.18, -4.09, 23.29], [-12.41, -5.12, 25.09], [-14.16, -4.1, 28.56], [-12.43, -5.14, 30.41], [-14.22, -4.09, 32.16], [-14.19, -2.05, 7.31], [-1.78, 5.12, 9.1], [-14.19, -2.05, 10.9], [-1.77, 5.12, 14.38], [-14.18, -2.05, 16.17], [-1.77, 5.12, 17.97], [-14.18, -2.05, 21.49], [-1.77, 5.12, 23.29], [-14.18, -2.05, 25.09], [-1.78, 5.12, 28.55], [-14.21, -2.06, 30.36], [-1.83, 5.11, 32.11], [-1.78, 7.17, 7.31], [-3.55, 8.19, 9.1], [-1.78, 7.16, 10.9], [-3.55, 8.19, 14.38], [-1.77, 7.17, 16.17], [-3.55, 8.19, 17.97], [-1.77, 7.17, 21.49], [-3.55, 8.19, 23.29], [-1.77, 7.17, 25.09], [-3.54, 8.18, 28.55], [-1.77, 7.16, 30.35], [-3.55, 8.19, 32.12], [-2.01, 2.82, 46.45], [-3.52, 6.49, 45.93], [-2.97, 0.15, 45.61], [-4.47, 3.72, 44.94], [-5.65, 6.56, 44.99], [-1.85, 2.48, 44.19], [-1.0, 0.44, 43.37], [-2.51, 4.06, 42.62], [-3.7, 6.88, 42.61], [-3.46, 1.32, 41.8], [-4.65, 4.14, 41.79], [-0.84, 0.09, 41.09], [-5.32, 5.77, 40.27], [-1.51, 1.7, 39.55], [-2.71, 4.54, 39.54], [-2.47, -1.03, 38.74], [-3.66, 1.8, 38.74], [-5.17, 5.42, 37.98], [-4.31, 3.39, 37.19], [-2.26, 8.49, 36.29], [-1.69, 2.14, 36.45], [-3.17, 5.68, 35.67], [-2.67, -0.56, 35.48], [-4.14, 2.96, 34.94], [-5.56, 1.29, 46.45], [-7.07, 4.95, 45.93], [-6.52, -1.39, 45.61], [-8.02, 2.18, 44.94], [-9.2, 5.02, 44.99], [-5.4, 0.95, 44.19], [-4.55, -1.09, 43.37], [-6.06, 2.52, 42.62], [-7.24, 5.34, 42.61], [-7.0, -0.22, 41.8], [-8.19, 2.61, 41.79], [-4.39, -1.45, 41.09], [-8.87, 4.23, 40.27], [-5.06, 0.16, 39.55], [-6.26, 3.0, 39.54], [-6.01, -2.57, 38.74], [-7.2, 0.25, 38.73], [-8.72, 3.87, 37.98], [-7.88, 1.85, 37.18], [-5.81, 6.95, 36.31], [-5.25, 0.6, 36.43], [-6.73, 4.16, 35.67], [-6.19, -2.16, 35.4], [-7.69, 1.45, 34.93], [-9.1, -0.25, 46.45], [-10.62, 3.42, 45.93], [-10.06, -2.92, 45.61], [-11.57, 0.65, 44.94], [-12.75, 3.49, 44.99], [-8.95, -0.59, 44.19], [-8.1, -2.63, 43.37], [-9.6, 0.99, 42.62], [-10.79, 3.81, 42.61], [-10.55, -1.75, 41.8], [-11.74, 1.07, 41.79], [-7.93, -2.98, 41.09], [-12.41, 2.7, 40.27], [-8.6, -1.38, 39.55], [-9.8, 1.47, 39.54], [-9.55, -4.11, 38.74], [-10.74, -1.27, 38.72], [-12.25, 2.35, 37.97], [-11.4, 0.32, 37.17], [-9.36, 5.41, 36.34], [-8.78, -0.94, 36.38], [-10.29, 2.61, 35.59], [-9.72, -3.67, 35.41], [-11.26, -0.11, 34.92], [-12.65, -1.78, 46.45], [-14.16, 1.88, 45.93], [-13.61, -4.46, 45.61], [-15.11, -0.89, 44.94], [-2.11, 8.09, 44.99], [-12.49, -2.13, 44.19], [-11.64, -4.16, 43.37], [-13.15, -0.55, 42.62], [-14.33, 2.27, 42.61], [-14.1, -3.29, 41.8], [-1.1, 5.68, 41.79], [-11.48, -4.52, 41.09], [-1.78, 7.31, 40.27], [-12.14, -2.9, 39.56], [-13.34, -0.06, 39.54], [-13.1, -5.63, 38.73], [-14.29, -2.8, 38.75], [-1.63, 6.96, 37.97], [-14.94, -1.21, 37.19], [-12.9, 3.89, 36.3], [-12.31, -2.49, 36.46], [-13.83, 1.11, 35.64], [-13.3, -5.17, 35.43], [-14.73, -1.62, 34.96]], "relaxed_positions_A": [[-10.64, -2.05, 7.31], [-12.42, -1.02, 9.1], [-10.64, -2.05, 10.9], [-12.41, -1.02, 14.38], [-10.64, -2.05, 16.17], [-12.41, -1.02, 17.97], [-10.64, -2.05, 21.49], [-12.41, -1.02, 23.29], [-10.64, -2.05, 25.09], [-12.42, -1.02, 28.61], [-10.64, -2.06, 30.39], [-12.45, -1.05, 32.16], [-12.42, 1.02, 7.31], [-14.19, 2.05, 9.1], [-12.42, 1.02, 10.9], [-14.18, 2.05, 14.38], [-12.41, 1.02, 16.17], [-14.18, 2.05, 17.97], [-12.41, 1.02, 21.49], [-14.18, 2.05, 23.29], [-12.41, 1.02, 25.09], [-14.16, 2.04, 28.58], [-12.41, 1.03, 30.41], [-14.21, 2.01, 32.21], [-7.1, -2.05, 7.31], [-8.87, -1.02, 9.1], [-7.1, -2.05, 10.9], [-8.86, -1.02, 14.38], [-7.09, -2.05, 16.17], [-8.86, -1.02, 17.97], [-7.09, -2.05, 21.49], [-8.86, -1.02, 23.29], [-7.09, -2.05, 25.09], [-8.89, -1.03, 28.59], [-7.11, -2.05, 30.37], [-8.86, -1.03, 32.2], [-8.87, 1.02, 7.31], [-10.64, 2.05, 9.1], [-8.87, 1.02, 10.9], [-10.64, 2.05, 14.38], [-8.86, 1.02, 16.17], [-10.64, 2.05, 17.97], [-8.86, 1.02, 21.49], [-10.64, 2.05, 23.29], [-8.86, 1.02, 25.09], [-10.66, 2.05, 28.61], [-8.89, 1.01, 30.39], [-10.63, 2.08, 32.21], [-10.64, 4.09, 7.31], [-10.64, -4.09, 9.1], [-10.64, 4.09, 10.9], [-10.64, -4.09, 14.38], [-10.64, 4.09, 16.17], [-10.64, -4.09, 17.97], [-10.64, 4.09, 21.49], [-10.64, -4.09, 23.29], [-10.64, 4.09, 25.09], [-10.67, -4.1, 28.6], [-10.65, 4.1, 30.39], [-10.68, -4.11, 32.17], [-5.32, 1.02, 7.31], [-7.1, 2.05, 9.1], [-5.32, 1.02, 10.9], [-7.09, 2.05, 14.38], [-5.32, 1.02, 16.17], [-7.09, 2.05, 17.97], [-5.32, 1.02, 21.49], [-7.09, 2.05, 23.29], [-5.32, 1.02, 25.09], [-7.14, 2.04, 28.56], [-5.31, 1.0, 30.3], [-7.06, 2.05, 32.07], [-7.1, 4.09, 7.31], [-8.87, 5.12, 9.1], [-7.1, 4.09, 10.9], [-8.86, 5.12, 14.38], [-7.09, 4.09, 16.17], [-8.86, 5.12, 17.97], [-7.09, 4.09, 21.49], [-8.86, 5.12, 23.29], [-7.09, 4.09, 25.09], [-8.91, 5.13, 28.56], [-7.12, 4.12, 30.33], [-8.87, 5.12, 32.18], [-1.78, 1.02, 7.31], [-3.55, 2.05, 9.1], [-1.78, 1.02, 10.9], [-3.55, 2.05, 14.38], [-1.77, 1.02, 16.17], [-3.55, 2.05, 17.97], [-1.77, 1.02, 21.49], [-3.55, 2.05, 23.29], [-1.77, 1.02, 25.09], [-3.55, 2.04, 28.51], [-1.77, 1.02, 30.31], [-3.56, 2.03, 32.08], [-3.55, 4.09, 7.31], [-5.33, 5.12, 9.1], [-3.55, 4.09, 10.9], [-5.32, 5.12, 14.38], [-3.55, 4.09, 16.17], [-5.32, 5.12, 17.97], [-3.55, 4.09, 21.49], [-5.32, 5.12, 23.29], [-3.55, 4.09, 25.09], [-5.36, 5.12, 28.52], [-3.61, 4.08, 30.31], [-5.35, 5.14, 32.13], [-5.32, 7.17, 7.31], [-5.33, -1.02, 9.1], [-5.32, 7.16, 10.9], [-5.32, -1.02, 14.38], [-5.32, 7.17, 16.17], [-5.32, -1.02, 17.97], [-5.32, 7.17, 21.49], [-5.32, -1.02, 23.29], [-5.32, 7.17, 25.09], [-5.35, -1.05, 28.53], [-5.34, 7.17, 30.32], [-5.31, -1.01, 32.14], [-12.42, -5.12, 7.31], [-14.19, -4.09, 9.1], [-12.42, -5.12, 10.9], [-14.18, -4.09, 14.38], [-12.41, -5.12, 16.17], [-14.18, -4.09, 17.97], [-12.41, -5.12, 21.49], [-14.18, -4.09, 23.29], [-12.41, -5.12, 25.09], [-14.17, -4.1, 28.55], [-12.44, -5.14, 30.39], [-14.23, -4.1, 32.16], [-14.19, -2.05, 7.31], [-1.78, 5.12, 9.1], [-14.19, -2.05, 10.9], [-1.77, 5.12, 14.38], [-14.18, -2.05, 16.17], [-1.77, 5.12, 17.97], [-14.18, -2.05, 21.49], [-1.77, 5.12, 23.29], [-14.18, -2.05, 25.09], [-1.8, 5.11, 28.55], [-14.23, -2.07, 30.35], [-1.86, 5.11, 32.11], [-1.78, 7.17, 7.31], [-3.55, 8.19, 9.1], [-1.78, 7.16, 10.9], [-3.55, 8.19, 14.38], [-1.77, 7.17, 16.17], [-3.55, 8.19, 17.97], [-1.77, 7.17, 21.49], [-3.55, 8.19, 23.29], [-1.77, 7.17, 25.09], [-3.54, 8.18, 28.53], [-1.77, 7.16, 30.34], [-3.55, 8.19, 32.11], [-1.99, 2.8, 46.48], [-3.5, 6.47, 45.96], [-2.95, 0.13, 45.64], [-4.45, 3.7, 44.97], [-5.63, 6.54, 45.02], [-1.83, 2.46, 44.22], [-0.98, 0.42, 43.4], [-2.49, 4.04, 42.66], [-3.68, 6.86, 42.64], [-3.44, 1.3, 41.83], [-4.63, 4.12, 41.82], [-0.82, 0.07, 41.12], [-5.3, 5.75, 40.3], [-1.49, 1.69, 39.56], [-2.68, 4.52, 39.6], [-2.45, -1.04, 38.77], [-3.64, 1.8, 38.76], [-5.17, 5.46, 37.99], [-4.3, 3.42, 37.24], [-2.27, 8.5, 36.26], [-1.67, 2.16, 36.51], [-3.16, 5.67, 35.76], [-2.68, -0.53, 35.47], [-4.12, 3.0, 34.99], [-5.54, 1.27, 46.48], [-7.05, 4.93, 45.96], [-6.5, -1.41, 45.64], [-8.0, 2.16, 44.97], [-9.18, 5.0, 45.02], [-5.38, 0.93, 44.22], [-4.53, -1.11, 43.4], [-6.04, 2.5, 42.66], [-7.22, 5.32, 42.64], [-6.98, -0.24, 41.83], [-8.17, 2.59, 41.82], [-4.37, -1.47, 41.12], [-8.85, 4.22, 40.3], [-5.04, 0.15, 39.55], [-6.23, 2.98, 39.6], [-6.0, -2.58, 38.77], [-7.18, 0.26, 38.75], [-8.71, 3.89, 37.99], [-7.87, 1.86, 37.22], [-5.8, 6.97, 36.26], [-5.23, 0.62, 36.49], [-6.71, 4.16, 35.77], [-6.21, -2.12, 35.45], [-7.67, 1.48, 34.96], [-9.08, -0.27, 46.48], [-10.6, 3.4, 45.96], [-10.04, -2.94, 45.64], [-11.55, 0.63, 44.97], [-12.73, 3.47, 45.02], [-8.93, -0.61, 44.22], [-8.07, -2.65, 43.4], [-9.58, 0.97, 42.66], [-10.77, 3.79, 42.64], [-10.53, -1.77, 41.83], [-11.72, 1.05, 41.82], [-7.91, -3.0, 41.12], [-12.39, 2.68, 40.3], [-8.57, -1.39, 39.55], [-9.78, 1.45, 39.6], [-9.54, -4.11, 38.77], [-10.72, -1.27, 38.75], [-12.24, 2.38, 37.99], [-11.39, 0.34, 37.22], [-9.35, 5.41, 36.31], [-8.78, -0.92, 36.42], [-10.27, 2.59, 35.68], [-9.73, -3.65, 35.44], [-11.27, -0.1, 34.98], [-12.63, -1.8, 46.48], [-14.14, 1.86, 45.96], [-13.59, -4.48, 45.64], [-15.09, -0.91, 44.97], [-2.09, 8.07, 45.02], [-12.47, -2.14, 44.22], [-11.62, -4.18, 43.4], [-13.13, -0.57, 42.66], [-14.31, 2.25, 42.64], [-14.08, -3.31, 41.83], [-1.08, 5.66, 41.82], [-11.46, -4.54, 41.12], [-1.76, 7.29, 40.3], [-12.12, -2.92, 39.56], [-13.32, -0.08, 39.6], [-13.08, -5.65, 38.77], [-14.27, -2.8, 38.78], [-1.62, 6.99, 37.98], [-14.92, -1.2, 37.24], [-12.89, 3.88, 36.27], [-12.3, -2.47, 36.53], [-13.83, 1.11, 35.77], [-13.3, -5.14, 35.49], [-14.7, -1.61, 35.01]], "largest_force_eV_per_A": 0.028}, "run_times": ["structure search with the learned potential PET-MAD and D3 (252 atoms): 255 s on 16 vCPUs (AMD EPYC).", "r²SCAN+rVV10 potentials and edges of a bulk crystal in our DFT code (6 atoms): 4 s on 16 vCPUs (AMD EPYC).", "HSE06 band edges of a bulk crystal in our DFT code (6 atoms): 31 s on 16 vCPUs (Intel Xeon).", "r²SCAN+rVV10 relaxation of a slab in our DFT code, 3 runs (96 to 252 atoms): 78 to 1,087 s each on 16 vCPUs (AMD EPYC).", "r²SCAN+rVV10 single point of a slab in our DFT code (252 atoms): 452 s on 60 vCPUs (AMD EPYC).", "r²SCAN+rVV10 single point of a slab in our DFT code, 2 runs (96 to 156 atoms): 58 to 262 s each on 16 vCPUs (AMD EPYC)."]}